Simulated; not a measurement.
{"material": "P3₁21 IrGe₄(10-11) on I4/mmm PbF₄(001)", "family": "metals on semiconductors and insulators", "design": {"substrate": "PbF4", "film": "IrGe4", "fit": 1}, "method": "Our DFT code. r²SCAN+rVV10 with PAW at 480 eV and a dipole correction, on two stoichiometric slabs that meet at one interface, in vacuum. A metal's slab is about 12 Å thick, and another's about 18 to 22 Å, or less in the densest crystals. The learned potential PET-MAD, with D3, thins the strained film, relaxes each slab's far face, and searches the placings of a few stored endings. It moves a magnetic metal, and some other magnets, only as a whole, and those thin as a usual metal does. For up to three pairs of endings, DFT then relaxes up to 6 Å on each side of the interface, with the rest of the film rigid, and the same atoms of each slab alone. The values are those of the pair with the highest work of separation less the cost of its two cuts, which is the potential's less what the bare slabs gain in DFT. Band edges are the unstrained bulk crystals' in HSE06, plus spin–orbit shifts from r²SCAN in VASP where an element is as heavy as Cu (in a magnet, only with Se, Br, Te or I). They are lined up by the atoms' potentials in each slab's middle, and followed to the interface along any field there. Where a metal's carriers enter r²SCAN's own bands, they are read just behind the relaxed atoms. The crystals were relaxed once beforehand in VASP's r²SCAN+rVV10, and PET-MAD ranked their faces.", "check_against_measurements": {"summary": "The barriers were compared with published measurements on 249 pairs, whatever face was measured and with a pair's two barriers related by its measured gap, and were 0.45 eV off for electrons and 0.53 for holes (root mean square), with the largest misses on wide gaps. Their differences between two substrates under one metal beat predicting none, though for electrons only narrowly without the gaps of over 5 eV, but those between two metals on one substrate didn't: they were 0.44 eV off against 0.38, though 70% of those measured at 0.2 eV or more had the right sign. The works were compared with those of 62 pairs, mostly from liquid drops on ceramics or glass and then raised by 28% (the median by which the solid metals' calculated surface energies exceed their liquids' measured surface tensions), and were 0.76 J/m² too high on average, most of all on nitrides, SiC and diamond, and their differences were worse than predicting none (1.04 against 0.54 J/m²). The dipole is unchecked. Where two metals' barriers were calculated to differ by 0.65 eV or more, the measured difference was typically a third of that, so a ranking of metals is the calculation's, and may not hold in real contacts. The 25 electron barriers that were calculated at 0.6 eV or less, with 1.5 eV or more for holes, were 0.5 eV too low on average. About a fifth of the library was added after this comparison: most of its magnets, ordered alloys and semimetals, every crystal of over 24 atoms, and those with Pr, Nd or a noble gas. Eleven electron barriers with those metals, seven of them Cr's, were then 0.77 eV off, or 0.43 without Cr on BN, which was 2.2 eV too low. Three more were stopped unfinished.", "properties": {"electron barrier": {"bar": "missed, with an error in a change of substrate of 0.63 eV, against a bar of 0.40 and 1.31 for predicting no change", "least_change_taken_as_resolved": "0.65 eV"}, "hole barrier": {"bar": "missed, with an error in a change of substrate of 0.80 eV, against a bar of 0.40 and 1.71 for predicting no change", "least_change_taken_as_resolved": "0.8 eV"}}, "failed": {"a barrier's change between two metals on one substrate": "an error of 0.44 eV, against a bar of 0.40 and 0.38 for predicting no change", "work of separation": "an error in a change of 1.04 J/m², against a bar of 0.45 and 0.54 for predicting no change"}}, "known_limit": "Against measurements of liquid metals on crystals with a gap, this method's works of separation did worse than predicting no change. They are those of ideal, clean faces, and can be many times the measured ones, above all on diamond, SiC and nitrides. Our DFT code often warns that a k-mesh, which is shifted off Γ, lacks the crystal's symmetry. For 107 bulk crystals with that warning, the HSE06 gaps were within 0.1 eV of VASP's. Its effect on the slabs is untested.", "no_result": "In the learned potential PET-MAD the two crystals' atoms mix at once, so the search found no abrupt interface.", "run_times": ["HSE06 band edges of a bulk crystal in our DFT code (5 atoms): 6 s on 16 vCPUs (AMD EPYC).", "r²SCAN+rVV10 potentials and edges of a bulk crystal in our DFT code (5 atoms): 5 s on 16 vCPUs (AMD EPYC)."]}